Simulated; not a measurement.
{"material": "Pm-3m TiRu(110) on F-43m CdS(110)", "family": "metals on semiconductors and insulators", "design": {"substrate": "CdS F-43m", "film": "TiRu", "fit": 1}, "method": "One abrupt interface between two stoichiometric slabs in vacuum, at 0 K, with the film strained to the substrate. Indices are on the axes of each space group's standard setting. Each crystal was relaxed beforehand in r²SCAN+rVV10 in VASP. The learned potential PET-MAD ranked its faces and endings, and with D3 chose the arrangement, and but for magnetic metals and some other magnets set the film's thinning and inner displacements and each slab's far face, which DFT holds as they are. r²SCAN+rVV10 in our DFT code (PAW, 480 eV, dipole correction) relaxed up to 6 Å on each side of the interface, and the same atoms of each slab alone, for up to three pairs of endings. The values are those of the pair with the highest work of separation less the cost of its two cuts, which is the potential's less what the bare slabs gain in DFT. Band edges are those of the unstrained bulk crystals in HSE06, plus any spin–orbit shift from r²SCAN in VASP, lined up by the atoms' potentials in each slab's middle, and followed to the interface along any field there.", "check_against_measurements": {"summary": "The barriers were compared with published measurements on 249 pairs, whatever face was measured and with a pair's two barriers related by its measured gap, and were 0.45 eV off for electrons and 0.53 for holes (root mean square), with the largest misses on wide gaps. Their differences between two substrates under one metal beat predicting none, though for electrons only narrowly without the gaps of over 5 eV, but those between two metals on one substrate didn't: they were 0.44 eV off against 0.38, though 70% of those measured at 0.2 eV or more had the right sign. The works were compared with those of 62 pairs, mostly from liquid drops on ceramics or glass and then raised by 28% (the median by which the solid metals' calculated surface energies exceed their liquids' measured surface tensions), and were 0.76 J/m² too high on average, most of all on nitrides, SiC and diamond, and their differences were worse than predicting none (1.04 against 0.54 J/m²). The dipole is unchecked. Where two metals' barriers were calculated to differ by 0.65 eV or more, the measured difference was typically a third of that, so a ranking of metals is the calculation's, and may not hold in real contacts. The 25 electron barriers that were calculated at 0.6 eV or less, with 1.5 eV or more for holes, were 0.5 eV too low on average. About a fifth of the library was added after this comparison: most of its magnets, ordered alloys and semimetals, every crystal of over 24 atoms, and those with Pr, Nd or a noble gas. Eleven electron barriers with those metals, seven of them Cr's, were then 0.77 eV off, or 0.43 without Cr on BN, which was 2.2 eV too low. Three more were stopped unfinished.", "properties": {"electron barrier": {"bar": "missed, with an error in a change of substrate of 0.63 eV, against a bar of 0.40 and 1.31 for predicting no change", "least_change_taken_as_resolved": "0.65 eV"}, "hole barrier": {"bar": "missed, with an error in a change of substrate of 0.80 eV, against a bar of 0.40 and 1.71 for predicting no change", "least_change_taken_as_resolved": "0.8 eV"}}, "failed": {"a barrier's change between two metals on one substrate": "an error of 0.44 eV, against a bar of 0.40 and 0.38 for predicting no change", "work of separation": "an error in a change of 1.04 J/m², against a bar of 0.45 and 0.54 for predicting no change"}}, "known_limit": "Against measurements of liquid metals on crystals with a gap, this method's works of separation did worse than predicting no change. They are those of ideal, clean faces, and can be many times the measured ones, above all on diamond, SiC and nitrides. Our DFT code often warns that a k-mesh, which is shifted off Γ, lacks the crystal's symmetry. For 107 bulk crystals with that warning, the HSE06 gaps were within 0.1 eV of VASP's. Its effect on the slabs is untested.", "warnings": ["Nothing tests how far the two crystals would react in time, or whether this interface could be grown. Other faces, endings or oxygen contents can give very different values."], "caution": "Some of these results are doubtful; see the notes after them.", "substrate": {"formula": "CdS", "space_group": "F-43m", "lattice_lengths_A": [5.862, 5.862, 5.862], "face": "(110)", "cells_in_the_ending": 1, "outer_planes_before_relaxing": "CdS, CdS at 2.1 Å", "on_the_relaxed_bare_face": "each element's outermost atom lies at a depth of 0.0 Å for S and 0.7 Å for Cd", "hse06_gap_eV": 2.11, "r2scan_rvv10_gap_without_spin_orbit_coupling_eV": 1.5, "spin_orbit_coupling_included": true, "bare_ionisation_energy_eV": 6.69, "bare_electron_affinity_eV": 4.58}, "film": {"formula": "TiRu", "space_group": "Pm-3m", "lattice_lengths_A": [3.064, 3.064, 3.064], "face": "(110)", "cells_in_the_ending": 1, "outer_planes_before_relaxing": "TiRu, TiRu at 2.2 Å", "on_the_relaxed_bare_face": "each element's outermost atom lies at a depth of 0.0 Å for Ti and 0.2 Å for Ru", "note": "The lattice lengths are the unstrained crystal's, and the bare levels the strained film's.", "bare_work_function_eV": 4.78}, "fit": "2 cells of TiRu(110) on 1 of CdS(110), with [1-10] along [1-10], in 24.3 Å² and 46 atoms; the film is strained by −4.3% and −4.3% in the plane and +3.3% along its normal", "values": {"electron_barrier_eV": -0.2, "hole_barrier_eV": 2.31, "work_of_separation_J_per_m2": 2.21, "shortest_distance_across_A": 2.44, "interface_dipole_eV": 0.4}, "standard_errors": {"electron_barrier_eV": 0.2, "hole_barrier_eV": 0.2, "interface_dipole_eV": 0.2}, "definitions": {"electron_barrier_eV": "The substrate's conduction edge less the Fermi level.", "hole_barrier_eV": "The Fermi level less the substrate's valence edge.", "work_of_separation_J_per_m2": "The energy to part the interface into two relaxed slabs, with the film still strained.", "shortest_distance_across_A": "The shortest distance between an atom of the substrate and one of the film.", "interface_dipole_eV": "How far joining raises the film's levels against the substrate's, from where a common vacuum level puts them.", "standard_errors": "Rough allowances for tied endings, a field in a slab, charge in r²SCAN's bands or a semimetal's gap on the k-mesh. They aren't statistical, and leave out the method's own error."}, "search": ["the learned potential PET-MAD, with D3's dispersion, relaxed 32 placings, and has a work of separation of 2.41 J/m² for this one", "CdS ends, before relaxing and in one cell of its face, in CdS, CdS at 2.1 Å", "TiRu ends, before relaxing and in one cell of its face, in TiRu, TiRu at 2.2 Å"], "other_endings": [], "bonding": "shortest distance across 2.44 Å (Ti–S, the film's atom first); contacts within 1.17 times their covalent radii and 0.7 Å of both atoms' shortest: Ti–S 8.2 per nm² at 2.44–2.50 Å, Ru–S 4.1 per nm² at 2.52 Å, Ru–Cd 4.1 per nm² at 2.57 Å", "structure": {"cell_A": [[4.145, 0.0, 0.0], [0.0, 5.862, 0.0], [0.0, 0.0, 48.0]], "symbols": "Cd S Cd S Cd S Cd S Cd S Cd S Cd S Cd S Cd S Cd S Cd S Ti Ru Ti Ru Ti Ru Ti Ru Ti Ru Ti Ru Ti Ru Ti Ru Ti Ru Ti Ru Ti Ru Ti Ru", "substrate_atoms": 22, "positions_from_the_learned_potential_A": [[0.01, 0.44, 7.41], [2.08, 1.59, 6.77], [2.08, 2.96, 8.86], [0.01, 4.42, 9.03], [0.0, 0.05, 11.1], [2.08, 1.51, 11.0], [2.07, 2.93, 13.11], [0.0, 4.4, 13.11], [0.0, 0.0, 15.18], [2.07, 1.47, 15.18], [2.07, 2.93, 17.25], [0.0, 4.4, 17.25], [0.0, 0.0, 19.33], [2.07, 1.47, 19.33], [2.07, 2.93, 21.4], [0.0, 4.4, 21.4], [4.14, 0.07, 23.37], [2.07, 1.5, 23.52], [2.07, 2.93, 25.57], [4.14, 4.39, 25.38], [4.14, 5.22, 27.68], [2.06, 2.29, 28.1], [4.05, 3.77, 41.23], [1.97, 5.24, 41.04], [1.97, 3.78, 38.99], [4.04, 5.24, 38.92], [4.04, 3.78, 36.72], [1.97, 5.24, 36.7], [1.97, 3.78, 34.49], [4.04, 5.24, 34.51], [4.04, 3.76, 32.25], [1.97, 5.24, 32.31], [1.97, 3.82, 29.97], [4.03, 5.25, 30.22], [4.05, 0.84, 41.23], [1.97, 2.31, 41.04], [1.97, 0.84, 38.99], [4.04, 2.31, 38.92], [4.04, 0.84, 36.72], [1.97, 2.31, 36.7], [1.97, 0.84, 34.49], [4.04, 2.31, 34.48], [4.04, 0.85, 32.25], [1.97, 2.31, 32.22], [1.97, 0.78, 29.95], [4.05, 2.31, 30.04]], "relaxed_positions_A": [[0.01, 0.44, 7.41], [2.08, 1.59, 6.77], [2.08, 2.96, 8.86], [0.01, 4.42, 9.03], [0.0, 0.05, 11.1], [2.08, 1.51, 11.0], [2.07, 2.93, 13.11], [0.0, 4.4, 13.11], [0.0, 0.0, 15.18], [2.07, 1.47, 15.18], [2.07, 2.93, 17.25], [0.0, 4.4, 17.25], [0.0, 0.0, 19.33], [2.07, 1.47, 19.33], [2.07, 2.93, 21.4], [0.0, 4.4, 21.4], [4.22, 0.07, 23.4], [2.15, 1.5, 23.51], [2.24, 2.93, 25.62], [4.31, 4.38, 25.38], [4.15, 5.28, 27.68], [2.52, 2.18, 28.07], [3.92, 3.7, 41.28], [1.84, 5.16, 41.09], [1.84, 3.7, 39.04], [3.92, 5.16, 38.97], [3.92, 3.7, 36.77], [1.84, 5.17, 36.75], [1.84, 3.7, 34.51], [3.91, 5.17, 34.54], [3.9, 3.69, 32.28], [1.83, 5.16, 32.33], [1.83, 3.72, 29.91], [3.9, 5.17, 30.23], [3.92, 0.77, 41.28], [1.84, 2.23, 41.09], [1.84, 0.77, 39.04], [3.92, 2.23, 38.97], [3.92, 0.77, 36.77], [1.84, 2.23, 36.75], [1.84, 0.77, 34.51], [3.91, 2.23, 34.53], [3.9, 0.77, 32.28], [1.83, 2.23, 32.27], [1.82, 0.74, 29.91], [3.94, 2.24, 30.15]], "largest_force_eV_per_A": 0.033}, "notes_on_the_results": {"warnings": ["The Fermi level has reached r²SCAN's own conduction band, whose carriers hold it back, so the barriers are less sure. The edges are read just behind the relaxed atoms.", "A negative barrier's size isn't reliable, since the edges were corrected after the charge had settled, and the k-mesh misses the band's extremum. It means that there is little or no barrier, and that the other is about the gap."]}, "run_times": ["structure search with the learned potential PET-MAD and D3 (46 atoms): 81 s on 16 vCPUs (AMD EPYC).", "r²SCAN+rVV10 potentials and edges of a bulk crystal in our DFT code (2 atoms): 13 s on 16 vCPUs (Intel Xeon).", "HSE06 band edges of a bulk crystal in our DFT code (2 atoms): 7 s on 16 vCPUs (Intel Xeon).", "r²SCAN+rVV10 relaxation of a slab in our DFT code, 3 runs (22 to 46 atoms): 25 to 697 s each on 16 vCPUs (AMD EPYC, Intel Xeon).", "r²SCAN+rVV10 single point of a slab in our DFT code, 3 runs (22 to 46 atoms): 24 to 104 s each on 16 vCPUs (AMD EPYC)."]}